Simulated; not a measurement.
{"series": "Adsorption of the hydrides of Si, P, S and Cl on bare C54-TiSi₂(001)", "what_changes": "the element", "about": "These values are gathered from the members' own records, and the series may have further members that aren't given here. A pair of members is compared in the methods that have both. The methods disagree on it if two put it in opposite orders, each by more than any stated margin, and it's otherwise too close to tell if one is within that margin. Signs are counted likewise. A percentage is null where the mean size is within the margin. Agreement between methods doesn't show that they're right.", "quantities": [{"quantity": "adsorption energy, in eV", "methods_and_checks": ["Plane-wave PAW DFT, with one adsorbate in a periodic slab's cell. A learned potential proposed the poses, r²SCAN+rVV10 relaxed the best, and the other functionals took its lowest structure, which they relaxed again on metals and left as it was elsewhere, so another form may be lower in them. Each value is for the lowest structure found in which the adsorbate stays whole, counted from the clean slab and the free adsorbate, and is negative for binding. A member that reacted in every start, or in effect in its lowest structure, is missing. Reactions weren't searched for and no barrier was calculated, so a member with no remark on a lower product may be only metastable too. Members can also differ in their cell, as each one's coverage shows, and unlike surfaces in their slab's thickness and in how fully they're ended."], "members": [{"member": "SiH4", "note": "0.6 per nm²; H bonded to the surface's Ti at 1.85 Å; counted from a metastable form of the clean slab; its class is unchecked against measurements; its own record has a doubt", "r²SCAN+rVV10": -1.02, "rev-vdW-DF2": -0.95, "optB88-vdW": -0.98, "RPBE": -0.37}, {"member": "PH3", "note": "0.6 per nm²; P bonded to the surface's Ti at 2.58 Å; counted from a metastable form of the clean slab; the search also met a lower product of a reaction, at -1.46 eV in r²SCAN+rVV10; its class is unchecked against measurements", "r²SCAN+rVV10": -1.13, "rev-vdW-DF2": -1.09, "optB88-vdW": -1.12, "RPBE": -0.61}, {"member": "H2S", "note": "0.6 per nm²; S bonded to the surface's Ti at 2.60 Å; counted from a metastable form of the clean slab; the search also met a lower product of a reaction, at -1.81 eV in r²SCAN+rVV10; its class is unchecked against measurements", "r²SCAN+rVV10": -0.92, "rev-vdW-DF2": -0.9, "optB88-vdW": -0.93, "RPBE": -0.43}, {"member": "HCl", "note": "0.6 per nm²; Cl bonded to the surface's Ti at 2.65 Å; counted from a metastable form of the clean slab; its class is unchecked against measurements; its own record has a doubt. ", "r²SCAN+rVV10": -0.54, "RPBE": -0.12}], "agreement": {"margin": 0.05, "all methods": {"on_each_member's_sign": {"agree": 4, "disagree": 0}, "on_each_pair's_order": {"agree": 5, "disagree": 1}}, "RPBE against r²SCAN+rVV10": {"on_each_member's_sign": {"agree": 4, "disagree": 0}, "on_each_pair's_order": {"agree": 5, "disagree": 1}, "mean_difference": 0.52, "mean_absolute_difference_as_percent_of_the_mean_size": 57.6, "mean_absolute_difference_in_changes_between_members_as_percent_of_their_mean_size": 38.5}, "rev-vdW-DF2 against r²SCAN+rVV10": {"on_each_member's_sign": {"agree": 3, "disagree": 0}, "on_each_pair's_order": {"agree": 2, "disagree": 0, "too_close_to_tell": 1}, "mean_difference": 0.0433, "mean_absolute_difference_as_percent_of_the_mean_size": 4.2, "mean_absolute_difference_in_changes_between_members_as_percent_of_their_mean_size": 23.8}, "optB88-vdW against r²SCAN+rVV10": {"on_each_member's_sign": {"agree": 3, "disagree": 0}, "on_each_pair's_order": {"agree": 2, "disagree": 0, "too_close_to_tell": 1}, "mean_difference": 0.0133, "mean_absolute_difference_as_percent_of_the_mean_size": 2.0, "mean_absolute_difference_in_changes_between_members_as_percent_of_their_mean_size": 23.8}}}]}